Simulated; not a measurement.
{"series": "Paramagnetic defects on a site of Ti in tetragonal SrTiO₃, at the charge +2", "what_changes": "what is there (a small v is a vacancy)", "about": "These values are gathered from the members' own records, and the series may have further members that aren't given here. A pair of members is compared in the methods that have both. The methods disagree on it if two put it in opposite orders, each by more than any stated margin, and it's otherwise too close to tell if one is within that margin. Signs are counted likewise. A percentage is null where the mean size is within the margin. Agreement between methods doesn't show that they're right.", "quantities": [{"quantity": "the principal hyperfine coupling of ¹⁷O, for the shell and along the axis where it's largest in HSE06, in MHz", "methods_and_checks": ["These are calculated by DFT in VASP, in HSE06, a dielectric-dependent PBE0, r²SCAN and PBEsol, all at HSE06's static structure, with no spin–orbit coupling. Even in the hybrids, a small isotropic part can be off by tens of per cent or more for that reason, as each record's tests on radicals show. Each cell has one k-point. For the same spin density a coupling goes as 1/S. Against measured couplings, HSE06's median error in size was 7% for nuclei other than transition-metal guests' own, which passed our check, and 39% for those, which missed it: d³ and d⁵ ions were too small, and the d⁷ and d⁸ ions of Co, Ni and Cu too large."], "members": [{"member": "Ir_Ti, S = 3/2", "note": "its own record has a further note; the PAW file's error in its metal's a is large", "HSE06": -13.4, "DD-PBE0": -12.0, "r²SCAN": -16.1, "PBEsol": -9.07}, {"member": "Os_Ti, S = 1", "note": "its own record has a further note; the PAW file's error in its metal's a is large", "HSE06": -22.4, "DD-PBE0": -21.3, "r²SCAN": -23.8, "PBEsol": -18.0}, {"member": "Re_Ti, S = 1/2", "note": "its own record has a further note", "HSE06": -31.3, "DD-PBE0": -29.2, "r²SCAN": -33.0, "PBEsol": -21.4}, {"member": "Rh_Ti, S = 3/2", "note": "its own record has a further note", "HSE06": -16.5, "DD-PBE0": -14.6, "r²SCAN": -18.1, "PBEsol": -10.6}, {"member": "Ru_Ti, S = 1", "note": "its own record has a further note", "HSE06": -25.1, "DD-PBE0": -24.0, "r²SCAN": -26.3, "PBEsol": -20.7}, {"member": "Tc_Ti, S = 1/2", "note": "its own record has a further note", "HSE06": -40.4, "DD-PBE0": -38.6, "r²SCAN": -43.5, "PBEsol": -32.8}], "agreement": {"margin": 1.0, "all methods": {"on_each_member's_sign": {"agree": 6, "disagree": 0}, "on_each_pair's_order": {"agree": 14, "disagree": 0, "too_close_to_tell": 1}}, "DD-PBE0 against HSE06": {"on_each_member's_sign": {"agree": 6, "disagree": 0}, "on_each_pair's_order": {"agree": 15, "disagree": 0}, "mean_difference": 1.57, "mean_absolute_difference_as_percent_of_the_mean_size": 6.3, "mean_absolute_difference_in_changes_between_members_as_percent_of_their_mean_size": 4.3}, "r²SCAN against HSE06": {"on_each_member's_sign": {"agree": 6, "disagree": 0}, "on_each_pair's_order": {"agree": 15, "disagree": 0}, "mean_difference": -1.95, "mean_absolute_difference_as_percent_of_the_mean_size": 7.8, "mean_absolute_difference_in_changes_between_members_as_percent_of_their_mean_size": 7.4}, "PBEsol against HSE06": {"on_each_member's_sign": {"agree": 6, "disagree": 0}, "on_each_pair's_order": {"agree": 14, "disagree": 0, "too_close_to_tell": 1}, "mean_difference": 6.09, "mean_absolute_difference_as_percent_of_the_mean_size": 24.5, "mean_absolute_difference_in_changes_between_members_as_percent_of_their_mean_size": 21.4}}}, {"quantity": "the principal hyperfine coupling of ⁸⁷Sr, for the shell and along the axis where it's largest in HSE06, in MHz", "methods_and_checks": ["These are calculated by DFT in VASP, in HSE06, a dielectric-dependent PBE0, r²SCAN and PBEsol, all at HSE06's static structure, with no spin–orbit coupling. Even in the hybrids, a small isotropic part can be off by tens of per cent or more for that reason, as each record's tests on radicals show. Each cell has one k-point. For the same spin density a coupling goes as 1/S. Against measured couplings, HSE06's median error in size was 7% for nuclei other than transition-metal guests' own, which passed our check, and 39% for those, which missed it: d³ and d⁵ ions were too small, and the d⁷ and d⁸ ions of Co, Ni and Cu too large."], "members": [{"member": "Ir_Ti, S = 3/2", "note": "its own record has a further note; the PAW file's error in its metal's a is large", "HSE06": -1.24, "DD-PBE0": -1.39, "r²SCAN": -1.73, "PBEsol": -1.73}, {"member": "Os_Ti, S = 1", "note": "its own record has a further note; the PAW file's error in its metal's a is large", "HSE06": -0.79, "DD-PBE0": -0.9, "r²SCAN": -1.14, "PBEsol": -1.16}, {"member": "Re_Ti, S = 1/2", "note": "its own record has a further note", "HSE06": -0.77, "DD-PBE0": -0.85, "r²SCAN": -1.1, "PBEsol": -0.94}, {"member": "Rh_Ti, S = 3/2", "note": "its own record has a further note", "HSE06": -1.51, "DD-PBE0": -1.64, "r²SCAN": -2.04, "PBEsol": -1.92}, {"member": "Ru_Ti, S = 1", "note": "its own record has a further note", "HSE06": -1.12, "DD-PBE0": -1.27, "r²SCAN": -1.62, "PBEsol": -1.62}, {"member": "Tc_Ti, S = 1/2", "note": "its own record has a further note", "HSE06": -1.0, "DD-PBE0": -1.12, "r²SCAN": -1.4, "PBEsol": -1.4}], "agreement": {"margin": 1.0, "all methods": {"on_each_member's_sign": {"agree": 3, "disagree": 0, "too_close_to_tell": 3}, "on_each_pair's_order": {"agree": 0, "disagree": 0, "too_close_to_tell": 15}}, "DD-PBE0 against HSE06": {"on_each_member's_sign": {"agree": 3, "disagree": 0, "too_close_to_tell": 3}, "on_each_pair's_order": {"agree": 0, "disagree": 0, "too_close_to_tell": 15}, "mean_difference": -0.123, "mean_absolute_difference_as_percent_of_the_mean_size": 11.5, "mean_absolute_difference_in_changes_between_members_as_percent_of_their_mean_size": null}, "r²SCAN against HSE06": {"on_each_member's_sign": {"agree": 3, "disagree": 0, "too_close_to_tell": 3}, "on_each_pair's_order": {"agree": 0, "disagree": 0, "too_close_to_tell": 15}, "mean_difference": -0.433, "mean_absolute_difference_as_percent_of_the_mean_size": 40.4, "mean_absolute_difference_in_changes_between_members_as_percent_of_their_mean_size": null}, "PBEsol against HSE06": {"on_each_member's_sign": {"agree": 3, "disagree": 0, "too_close_to_tell": 3}, "on_each_pair's_order": {"agree": 0, "disagree": 0, "too_close_to_tell": 15}, "mean_difference": -0.39, "mean_absolute_difference_as_percent_of_the_mean_size": 36.4, "mean_absolute_difference_in_changes_between_members_as_percent_of_their_mean_size": null}}}, {"quantity": "the principal hyperfine coupling of ⁴⁷Ti, for the shell and along the axis where it's largest in HSE06, in MHz", "methods_and_checks": ["These are calculated by DFT in VASP, in HSE06, a dielectric-dependent PBE0, r²SCAN and PBEsol, all at HSE06's static structure, with no spin–orbit coupling. Even in the hybrids, a small isotropic part can be off by tens of per cent or more for that reason, as each record's tests on radicals show. Each cell has one k-point. For the same spin density a coupling goes as 1/S. Against measured couplings, HSE06's median error in size was 7% for nuclei other than transition-metal guests' own, which passed our check, and 39% for those, which missed it: d³ and d⁵ ions were too small, and the d⁷ and d⁸ ions of Co, Ni and Cu too large."], "members": [{"member": "Os_Ti, S = 1", "note": "its own record has a further note; the PAW file's error in its metal's a is large", "HSE06": 0.84, "DD-PBE0": 0.88, "r²SCAN": 0.91, "PBEsol": 1.18}, {"member": "Re_Ti, S = 1/2", "note": "its own record has a further note", "HSE06": 1.53, "DD-PBE0": 1.81, "r²SCAN": 1.87, "PBEsol": 3.31}, {"member": "Ru_Ti, S = 1", "note": "its own record has a further note", "HSE06": 0.67, "DD-PBE0": 0.66, "r²SCAN": 0.79, "PBEsol": 0.78}, {"member": "Tc_Ti, S = 1/2", "note": "its own record has a further note", "HSE06": 1.0, "DD-PBE0": 1.08, "r²SCAN": 1.24, "PBEsol": 1.77}], "agreement": {"margin": 1.0, "all methods": {"on_each_member's_sign": {"agree": 1, "disagree": 0, "too_close_to_tell": 3}, "on_each_pair's_order": {"agree": 0, "disagree": 0, "too_close_to_tell": 6}}, "DD-PBE0 against HSE06": {"on_each_member's_sign": {"agree": 1, "disagree": 0, "too_close_to_tell": 3}, "on_each_pair's_order": {"agree": 0, "disagree": 0, "too_close_to_tell": 6}, "mean_difference": 0.0975, "mean_absolute_difference_as_percent_of_the_mean_size": 10.1, "mean_absolute_difference_in_changes_between_members_as_percent_of_their_mean_size": null}, "r²SCAN against HSE06": {"on_each_member's_sign": {"agree": 1, "disagree": 0, "too_close_to_tell": 3}, "on_each_pair's_order": {"agree": 0, "disagree": 0, "too_close_to_tell": 6}, "mean_difference": 0.193, "mean_absolute_difference_as_percent_of_the_mean_size": 19.1, "mean_absolute_difference_in_changes_between_members_as_percent_of_their_mean_size": null}, "PBEsol against HSE06": {"on_each_member's_sign": {"agree": 1, "disagree": 0, "too_close_to_tell": 3}, "on_each_pair's_order": {"agree": 0, "disagree": 0, "too_close_to_tell": 6}, "mean_difference": 0.75, "mean_absolute_difference_as_percent_of_the_mean_size": 74.3, "mean_absolute_difference_in_changes_between_members_as_percent_of_their_mean_size": null}}}]}